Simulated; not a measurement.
{"formula": "Y6AgSe4", "space_group": "Cmcm", "property": "plasma frequency and Fermi velocity", "method": {"name": "r²SCAN+rVV10", "program": "The DFT code and BoltzTraP2 26.3.1", "known_error": "In our tests on 28 metals, its plasma frequencies missed the measured ones by 13% in the median and were mostly too high, most of all in the magnets Fe and FeSn, at 1.7 and 2.6 times the measured."}, "notes": ["BoltzTraP2 interpolated the bands from 510 irreducible k-points. The sums over the Fermi surface are at 300 K, without spin–orbit coupling. The plasma frequency is Drude's, unscreened. All electrons are taken to have one mean free path λ, which isn't calculated. Correlations that make electrons heavier are left out."], "structure": {"cell": {"a": 4.023, "b": 13.213, "c": 20.779}, "sites": [["Ag", "4c", 0, 0.1646, 0.25], ["Y", "4a", 0, 0, 0], ["Y", "4c", 0, 0.8337, 0.25], ["Y", "8f", 0, 0.2721, 0.0925], ["Y", "8f", 0, 0.4459, 0.6656], ["Se", "8f", 0, 0.085, 0.6236], ["Se", "8f", 0, 0.3586, 0.5379]], "relaxed_in": "r²SCAN+rVV10", "starting_structure": "a guess, made by putting other elements into another crystal's structure, and relaxing or resizing it with learned potentials"}, "values": {"plasma_frequency_eV": 2.44, "rms_fermi_velocity_1e5_m_per_s": 3.24, "resistivity_times_mean_free_path_1e-16_ohm_m2": 28.8, "lowest_plasma_frequency_eV": 2.03, "highest_plasma_frequency_eV": 2.87, "resistivity_times_mean_free_path_along_best_axis_1e-16_ohm_m2": 21.7, "resistivity_times_mean_free_path_along_worst_axis_1e-16_ohm_m2": 36.7}, "ground_state": {"method": "r²SCAN+rVV10", "program": "dft", "energy_above_hull_meV_per_atom": 0, "magnetic_order": "none"}, "notes_on_the_results": {"notes": ["The plasma frequency is 2.87 eV along a, 2.36 along b and 2.03 along c, with a root mean square of 2.44. On their own k-mesh, these sums have 0.55 states per eV and atom at the Fermi level.", "The resistivity times λ is 21.7 × 10⁻¹⁶ Ω m² along a, 32.3 along b and 36.7 along c, with a harmonic mean of 28.8."]}, "run_times": {"this_property": ["r²SCAN+rVV10 single point with band energies, 7 runs (22 atoms, 80 k-points): from 34 s (bands at 44 k-points) to 2.5 min (bands at 510 k-points) on 16 vCPUs, summing to 9.8 min.", "BoltzTraP2, band interpolation and Boltzmann transport, 4 runs (22 atoms): from 3 s (10 bands, 44 irreducible k-points) to 4 s (11 bands, 510 irreducible k-points) on 4 vCPUs (Intel Xeon), summing to 13 s.", "Together these used 2.6 vCPU-hours."]}}